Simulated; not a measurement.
{"series": "Local modes of B_Ga–Cu_Ga in zinc-blende GaAs, by charge", "what_changes": "the charge", "about": "These values are gathered from the members' own records, and the series may have further members that aren't given here. A pair of members is compared in the methods that have both. The methods disagree on it if two put it in opposite orders, each by more than any stated margin, and it's otherwise too close to tell if one is within that margin. Signs are counted likewise. A percentage is null where the mean size is within the margin. Agreement between methods doesn't show that they're right.", "quantities": [{"quantity": "the harmonic wavenumber of the highest local vibrational mode of the defect's light atoms and their neighbours, in cm⁻¹", "methods_and_checks": ["Plane-wave PAW DFT in VASP, by finite displacements, in cells of 64 to 224 sites. Each method relaxes the defect itself, on one fixed lattice. A mode counts as local only outside the host's phonon bands, so a defect with none may still vibrate faster than one whose mode lies in a gap between them. Another method's value is for the mode that is highest in r²SCAN, though it may not be that method's own highest. It's r²SCAN's value times their ratio, which may be from a smaller cell or fewer k-points. A small v is a vacancy. For modes of heavier atoms, r²SCAN passed a check against 45 measured lines in semiconductors, with none in an oxide. It found no mode for one. Its harmonic values of the rest were 2.0% off on average and 9% at worst, and its changes between defects in one host were 8% off, with the right sign in 269 of the 270 that were over 3%. HSE06 was about 2% off, and PBEsol and RPBE 3 to 4% too low."], "members": [{"member": "-2", "note": "In r²SCAN it lies 80% above the host's phonon bands. The light atom with the largest share is B (94%), which is nearest to As at 2.15 Å and As at 2.17 Å.", "r²SCAN": 514.0, "HSE06": 538.0, "PBEsol": 520.0, "RPBE": 530.0}, {"member": "-1", "note": "In r²SCAN it lies 81% above the host's phonon bands. The light atom with the largest share is B (94%), which is nearest to As at 2.15 Å and As at 2.17 Å. A small gap between its levels may soften it.", "r²SCAN": 516.0, "HSE06": 546.0, "PBEsol": 526.0, "RPBE": 538.0}], "agreement": {"margin": 10.0, "all methods": {"on_each_member's_sign": {"agree": 2, "disagree": 0}, "on_each_pair's_order": {"agree": 0, "disagree": 0, "too_close_to_tell": 1}}, "HSE06 against r²SCAN": {"on_each_member's_sign": {"agree": 2, "disagree": 0}, "on_each_pair's_order": {"agree": 0, "disagree": 0, "too_close_to_tell": 1}, "mean_difference": 27.0, "mean_absolute_difference_as_percent_of_the_mean_size": 5.2, "mean_absolute_difference_in_changes_between_members_as_percent_of_their_mean_size": null}, "PBEsol against r²SCAN": {"on_each_member's_sign": {"agree": 2, "disagree": 0}, "on_each_pair's_order": {"agree": 0, "disagree": 0, "too_close_to_tell": 1}, "mean_difference": 8.0, "mean_absolute_difference_as_percent_of_the_mean_size": 1.6, "mean_absolute_difference_in_changes_between_members_as_percent_of_their_mean_size": null}, "RPBE against r²SCAN": {"on_each_member's_sign": {"agree": 2, "disagree": 0}, "on_each_pair's_order": {"agree": 0, "disagree": 0, "too_close_to_tell": 1}, "mean_difference": 19.0, "mean_absolute_difference_as_percent_of_the_mean_size": 3.7, "mean_absolute_difference_in_changes_between_members_as_percent_of_their_mean_size": null}}}]}